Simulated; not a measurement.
{"series": "Adsorption of the hydrides of Si, P, S and Cl on Ru(0001), with a full layer of H in fcc hollows, beyond DFT", "what_changes": "the element", "about": "These values are gathered from the members' own records, and the series may have further members that aren't given here. A pair of members is compared in the methods that have both. The methods disagree on it if two put it in opposite orders, each by more than any stated margin, and it's otherwise too close to tell if one is within that margin. Signs are counted likewise. A percentage is null where the mean size is within the margin. Agreement between methods doesn't show that they're right.", "quantities": [{"quantity": "adsorption energy, in eV", "methods_and_checks": ["Plane-wave PAW DFT, with one adsorbate in a periodic slab's cell. A learned potential proposed the poses, r²SCAN+rVV10 relaxed the best, and the other functionals took its lowest structure, which they relaxed again on metals and left as it was elsewhere, so another form may be lower in them. Each value is for the lowest structure found in which the adsorbate stays whole, counted from the clean slab and the free adsorbate, and is negative for binding. A member that reacted in every start, or in effect in its lowest structure, is missing. Reactions weren't searched for and no barrier was calculated, so a member with no remark on a lower product may be only metastable too. Members can also differ in their cell, as each one's coverage shows, and unlike surfaces in their slab's thickness and in how fully they're ended. The methods beyond DFT are single points on r²SCAN+rVV10's structures. The RPA takes the whole slab and PBEsol's orbitals, and rSE adds renormalised single excitations. A CCSD(T)-corrected value is RPA+rSE's on the slab, or failing that r²SCAN+rVV10's, plus CCSD(T)'s difference from it on a capped cluster."], "members": [{"member": "SiH4", "note": "1.0 per nm²; no bond to the surface; in r²SCAN+rVV10 its class is unchecked against measurements; in RPA its class is unchecked against measurements", "RPA": -0.16, "r²SCAN+rVV10": -0.22, "rev-vdW-DF2": -0.19, "vdW-DF2": -0.19}, {"member": "H2S", "note": "1.0 per nm²; no bond to the surface; in r²SCAN+rVV10 its class is unchecked against measurements; in RPA its class is unchecked against measurements", "RPA": -0.11, "r²SCAN+rVV10": -0.21, "rev-vdW-DF2": -0.18, "vdW-DF2": -0.17}, {"member": "HCl", "note": "1.0 per nm²; no bond to the surface; in r²SCAN+rVV10 its class is unchecked against measurements; in RPA its class is unchecked against measurements", "RPA": -0.1, "r²SCAN+rVV10": -0.18, "rev-vdW-DF2": -0.16, "vdW-DF2": -0.15}], "agreement": {"margin": 0.05, "all methods": {"on_each_member's_sign": {"agree": 3, "disagree": 0}, "on_each_pair's_order": {"agree": 0, "disagree": 0, "too_close_to_tell": 3}}, "r²SCAN+rVV10 against RPA": {"on_each_member's_sign": {"agree": 3, "disagree": 0}, "on_each_pair's_order": {"agree": 0, "disagree": 0, "too_close_to_tell": 3}, "mean_difference": -0.08, "mean_absolute_difference_as_percent_of_the_mean_size": 64.9, "mean_absolute_difference_in_changes_between_members_as_percent_of_their_mean_size": null}, "rev-vdW-DF2 against RPA": {"on_each_member's_sign": {"agree": 3, "disagree": 0}, "on_each_pair's_order": {"agree": 0, "disagree": 0, "too_close_to_tell": 3}, "mean_difference": -0.0533, "mean_absolute_difference_as_percent_of_the_mean_size": 43.2, "mean_absolute_difference_in_changes_between_members_as_percent_of_their_mean_size": null}, "vdW-DF2 against RPA": {"on_each_member's_sign": {"agree": 3, "disagree": 0}, "on_each_pair's_order": {"agree": 0, "disagree": 0, "too_close_to_tell": 3}, "mean_difference": -0.0467, "mean_absolute_difference_as_percent_of_the_mean_size": 37.8, "mean_absolute_difference_in_changes_between_members_as_percent_of_their_mean_size": null}}}]}